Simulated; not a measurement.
{"formula": "Ba3Pt8Zn", "space_group": "R3m", "property": "Bader charges", "method": {"name": "r²SCAN, with Bader's analysis of the density", "program": "our DFT code", "known_error": "In our tests on over 100 crystals, our DFT code's and VASP's mean charges of an element differed by 0.01 e in the median, and by about 0.3 e at most, in perchlorates, where our DFT code's match a calculation with all the electrons."}, "notes": ["Sites are numbered by element in the order of the structure's list, and are given only where an element's atoms differ by 0.05 e or more.", "A Bader charge is not an oxidation state: in a salt it's usually smaller, and in an alloy it also counts how the atoms share the space.", "Our own script averages the atoms' charges, and gives any maximum of the density on a bond between two like atoms of a non-metal or metalloid to those atoms.", "Electrons between the atoms, as in an electride, count as an atom's unless the density has a maximum there.", "The values leave out spin–orbit coupling."], "caution": "The crystal's structure or ground state is in some doubt; see the notes after the results.", "values": {"mean_charges_e": {"Ba": 1.26, "Pt": -0.52, "Zn": 0.4}, "charges_of_unlike_sites_e": {"Pt1": -0.43, "Pt2": -0.6, "Pt3": -0.5, "Pt4": -0.55}, "mean_basin_volumes_Å3": {"Ba": 21.3, "Pt": 20.4, "Zn": 16.3}}, "structure": {"cell": {"a": 5.579, "c": 27.104}, "sites": [["Ba", "3a", 0, 0, 0], ["Ba", "3a", 0, 0, 0.1281], ["Ba", "3a", 0, 0, 0.5112], ["Pt", "3a", 0, 0, 0.3142], ["Pt", "3a", 0, 0, 0.8156], ["Pt", "9b", 0.1659, 0.8341, 0.9011], ["Pt", "9b", 0.1683, 0.8317, 0.3962], ["Zn", "3a", 0, 0, 0.6457]], "relaxed_in": "r²SCAN", "starting_structure": "a guess, made by putting other elements into a known structure and scaling its cell"}, "ground_state": {"method": "r²SCAN", "program": "our DFT code", "energy_above_hull_meV_per_atom": 86, "magnetic_order": "none"}, "notes_on_the_results": {"notes": ["The remaining notes are on the crystal's structure and ground state.", "The crystal's relaxation moved far from the starting structure."]}, "run_times": {"this_property": ["Our DFT code, r²SCAN single point with Bader charges (12 atoms, 392 k-points): 48 s on 4 vCPUs (AMD EPYC)."]}}